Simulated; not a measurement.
{"reaction": "TaF5 + SiH3 → TaF4 + SiH3F", "what": "Abstraction in the gas: SiH3 takes F from Ta.", "about": "One reaction of two uncharged molecules in the gas. The first is a precursor for atomic layer or chemical vapour deposition, a fragment of one or the product of its earlier exchanges, and the other a co-reactant, etchant, by-product or radical that it may meet. Such reactions run where doses overlap, and are only analogues of those on a surface. The reaction was listed by rule, so the same pair may react faster in another way, and its molecules may never have been made. Each is taken as a monomer, though some, such as BH3 and many of Al's, dimerise. Formulas show which atoms are joined, and no multiple bonds.", "method": {"program": "PySCF 2.15.1, in Gaussian basis sets with density fitting. Elements beyond Kr have scalar-relativistic core potentials, and lighter ones no relativity.", "search": "The learned potential OrbMol-v2 searched each molecule's shapes, conformers and spins. It sought the path from random guesses with the bonds half made, and by drawing the free molecules together, and followed each saddle down on both sides. Isomers of one complex are taken to interconvert freely.", "structures": "The lowest few forms of each molecule and the lowest path's saddles were relaxed in ωB97X-D3(BJ), in def2-TZVP with def2-SVP on C and H. So were that path's intermediates, and the reactants' complex and the deepest one where the potential binds them by over 34 kJ/mol, in one whole spin. That functional also gave the harmonic vibrations (by finite differences), the dipoles, the Mayer bond orders and the Hirshfeld charges, whose free atoms are spherical, spin-restricted Hartree–Fock ones.", "energies": "Single points on those structures in def2-TZVPD, with no counterpoise correction. ωB97M-V is the main method, and each molecule has the spin that is lowest in it. Open shells are unrestricted, and so is a singlet saddle, pair's complex or molecule with a partly filled d shell, where ωB97X-D3(BJ) finds that lower. Those states were tested for stability only in that functional, from which the others start. The d⁰ molecules of Cr, Ru and Os were tested too, unless a doubt says otherwise, but are taken as open shells only where all four functionals prefer that by 8 kJ/mol or more, since exact exchange favours it. Other singlet molecules are restricted and untested. r²SCAN has no exact exchange, and usually puts barriers too low. Spin–orbit coupling is left out, but for the levels of free O, OH and halogen atoms, which are from separate first-order PBE0 runs in our DFT code.", "CCSD(T)": "On restricted Hartree–Fock orbitals with a frozen core, in def2-TZVPP, plus MP2's change on going to def2-QZVPP. It isn't extrapolated to a complete basis. Transition metals' outer s and p shells, and the d shells of Ga to Br and In to I, are correlated in these valence bases with no counterpoise correction, which overbinds their saddles and complexes (by up to 26 kJ/mol, or 39%, in a few tests in MP2).", "thermal_terms": "Ideal gases at 1 bar, of rigid rotors with unscaled harmonic vibrations, each in one conformer. The entropy of modes under about 100 cm⁻¹ is damped by Grimme's formula. All the methods share these terms.", "rates": "Transition-state theory from the free reactants over each saddle, with Eckart's tunnelling. That is in series with their meeting, as hard spheres 5 Å across, and with the products' parting, by detailed balance with such a meeting (or for a single product, with its falling apart at kT/h). They're forward rates, in the limit of high pressure, with any complex in a steady state. An error of 10 kJ/mol changes one eightfold at 300 °C. The shared entropies' error can be tenfold too, and isn't in the spread."}, "known_errors": ["Against measurements on small molecules, ωB97M-V missed three of our five marks. Its reaction enthalpies are off by 7 kJ/mol on average (8%) in 27 cases with no transition metal, which passed, and by 20 (24%) in 14 with one, which missed. Its 16 rates of abstraction are off threefold on average, which passed. Its 12 other rates are off twentyfold, and their changes between like cases by 106%, which missed. The worst are its only two of transition metals: Ti(NMe2)4 with NH3 is ten million times too slow, for no known reason, and Fe(CO)4 with H2, which changes spin, 20,000 times too fast. Its 20 activation energies are off by 7 kJ/mol (42%), which missed. In that order CCSD(T), which lacks that Ti case, is off by 6%, 16%, elevenfold, eightfold and 21%. Four more cases have no calculated rate. Nearly all the rates are of silanes and germanes, and none is of Mo, W, Ru, Rh or Ir, nor of an exchange between centres, a silylation, an addition to an oxo or a transfer of O.", "In 47 random cases with a rate, most of them small, a separate search from other random starts gave one over ten times higher in 1 (2%), by 300,000 times, and over ten times lower in 2.", "DFT refines only the potential's lowest saddle for a stage, unless that fails. "], "molecules": {"TaF5": {"spin": "singlet", "reacting_bonds": ["Ta–F 1.85 Å, order 1.07"], "charges_e": ["Ta +1.04"], "dipole_D": 0.01, "symmetry_number": 6}, "SiH3": {"spin": "doublet", "dipole_D": 0.01, "symmetry_number": 3}, "TaF4": {"spin": "doublet", "charges_e": ["Ta +0.90"], "dipole_D": 0.01, "symmetry_number": 4}, "SiH3F": {"spin": "singlet", "reacting_bonds": ["Si–F 1.61 Å, order 1.06"], "charges_e": ["Si +0.43"], "dipole_D": 1.32, "symmetry_number": 3}}, "reaction_enthalpy_at_298_K_kJ_mol": {"ωB97M-V": -56.9, "PW6B95-D3(BJ)": -50.1, "PBE0-D3(BJ)": -41.0, "r²SCAN-D4": -26.1, "CCSD(T)": -47.0, "range": "30.8 kJ/mol, 70% of their mean size", "signs": "agree"}, "of_which_zero_point_kJ_mol": 8.4, "reaction_entropy_at_298_K_J_mol_K": 12.1, "ωB97M-V_reaction_free_energy_at_1_bar_kJ_mol": {"100 °C": -61.5, "200 °C": -62.7, "300 °C": -63.8, "400 °C": -64.9}, "paths": [{"whole_spin": "doublet", "tries": 264, "path": "The lowest found. A lower one may exist.", "stages": [{"saddle_between": "the reactants' complex and the products' complex, by descents in DFT", "imaginary_mode_cm-1": "160i", "enthalpy_over_the_free_reactants_at_298_K_kJ_mol": {"ωB97M-V": 5.8, "PW6B95-D3(BJ)": -1.5, "PBE0-D3(BJ)": 3.3, "r²SCAN-D4": 2.8, "CCSD(T)": 14.6, "range": "16.1 kJ/mol, of values near zero", "signs": "too near zero to tell"}, "of_which_zero_point_kJ_mol": 8.7, "entropy_at_298_K_J_mol_K": -147.5, "parting": ["Ta–F 2.01 Å, order 0.63"], "forming": ["Si–F 2.15 Å, order 0.31"], "other_bonds_between_the_two": ["Ta–Si 2.77 Å, order 0.50"], "charge_on_the_first_reactants_atoms_e": -0.13, "spin_on_them": 0.53, "structure_Å": "Ta 0.00 0.00 0.00; F 1.48 -0.91 0.71; F -0.71 1.29 -1.16; F -0.05 -1.24 -1.40; F 0.31 1.46 1.36; F -1.42 -0.50 1.08; Si 1.94 1.98 0.06; H 2.86 1.80 1.20; H 2.62 1.57 -1.22; H 1.36 3.32 -0.09"}], "lowest_complexes_found": [{"what": "the products' complex", "enthalpy_over_the_free_reactants_at_298_K_kJ_mol": {"ωB97M-V": -88.9, "PW6B95-D3(BJ)": -79.6, "PBE0-D3(BJ)": -65.0, "r²SCAN-D4": -54.6, "range": "34.3 kJ/mol, 48% of their mean size", "signs": "agree"}, "entropy_at_298_K_J_mol_K": -123.9, "parting": ["Ta–F 2.38 Å, order 0.17"], "forming": ["Si–F 1.65 Å, order 0.85"], "charge_on_the_first_reactants_atoms_e": -0.25, "spin_on_them": 0.99}, {"what": "the reactants' complex", "enthalpy_over_the_free_reactants_at_298_K_kJ_mol": {"ωB97M-V": -15.7, "PW6B95-D3(BJ)": -25.2, "PBE0-D3(BJ)": -23.3, "r²SCAN-D4": -23.4, "range": "9.5 kJ/mol, 43% of their mean size", "signs": "agree"}, "entropy_at_298_K_J_mol_K": -128.4, "parting": ["Ta–F 1.88 Å, order 1.01"], "forming": ["Si–F 3.13 Å, order 0.00"], "other_bonds_between_the_two": ["Ta–Si 3.03 Å, order 0.29"], "charge_on_the_first_reactants_atoms_e": -0.19, "spin_on_them": 0.32}]}], "rates": {"°C": [100, 200, 300, 400], "log10_rate_constant_cm3_per_molecule_and_s": {"ωB97M-V": [-14.9, -14.6, -14.3, -14.1], "PW6B95-D3(BJ)": [-13.9, -13.8, -13.7, -13.6], "PBE0-D3(BJ)": [-14.6, -14.3, -14.1, -13.9], "r²SCAN-D4": [-14.5, -14.3, -14.1, -13.9], "CCSD(T)": [-16.2, -15.6, -15.2, -14.8], "range": [2.3, 1.8, 1.5, 1.2]}, "ωB97M-V_log10_chance_per_collision": [-5.6, -5.3, -5.1, -4.9], "ωB97M-V_limited_at_300_°C_by": "a saddle", "ωB97M-V_tunnelling_factor_at_the_highest_saddle": [1.0, 1.0, 1.0, 1.0]}, "doubts": ["An open 5d shell has strong spin–orbit coupling, which is left out, and can move these energies by tens of kJ/mol."], "run_times": ["search over shapes, conformers and spins, with the learned potential OrbMol-v2, 4 runs (4 to 6 atoms): 12 to 23 s each on 4 vCPUs (AMD EPYC, Intel Xeon).", "ωB97X-D3(BJ) relaxations and vibrations, and single points in four functionals, in PySCF (6 atoms): 149 s on 8 vCPUs (AMD EPYC).", "ωB97X-D3(BJ) relaxations and vibrations, and single points in four functionals, in PySCF, 2 runs (4 to 5 atoms): 22 to 30 s each on 4 vCPUs (AMD EPYC).", "ωB97X-D3(BJ) relaxations and vibrations, and single points in four functionals, in PySCF (5 atoms): 234 s on 16 vCPUs (AMD EPYC).", "search for a reaction's path, with the learned potential OrbMol-v2, 2 runs (10 atoms): 175 to 430 s each on 16 vCPUs (AMD EPYC, Intel Xeon).", "ωB97X-D3(BJ) saddle search and vibrations, and single points in four functionals, in PySCF (10 atoms): 1,660 s on 8 vCPUs (AMD EPYC).", "ωB97X-D3(BJ) relaxation of a complex, its vibrations, and single points in four functionals, in PySCF, 2 runs (10 atoms): 712 to 750 s each on 8 vCPUs (AMD EPYC).", "CCSD(T) in a triple-zeta basis, and MP2 in that and a quadruple-zeta one, in PySCF (10 atoms): 6,367 s on 32 vCPUs (AMD EPYC).", "CCSD(T) in a triple-zeta basis, and MP2 in that and a quadruple-zeta one, in PySCF, 2 runs (5 to 6 atoms): 641 to 1,656 s each on 8 vCPUs (AMD EPYC).", "CCSD(T) in a triple-zeta basis, and MP2 in that and a quadruple-zeta one, in PySCF, 2 runs (4 to 5 atoms): 16 to 18 s each on 4 vCPUs (AMD EPYC)."]}